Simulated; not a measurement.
{"formula": "ScGaTe3", "space_group": "Pnma", "property": "infrared spectrum", "method": {"name": "r²SCAN+rVV10, from the harmonic vibrations at Γ and the Born charges, with the response to a field in r²SCAN", "program": "dft", "known_error": "In our tests of r²SCAN on 200 measured infrared and Raman lines of 41 crystals, half of the frequencies were within 1.6% and nine in ten within 7%, soft ones worst, but no intensity was compared with a measurement."}, "notes": ["By symmetry, the optical modes are 10Ag + 5B1g + 10B2g + 5B3g, seen in Raman spectra alone; 9B1u + 4B2u + 9B3u, seen in infrared spectra alone; and 5Au, seen in neither.", "Only a few kinds of bond are examined in naming a mode's motion, so it may also stretch others.", "The lines are at their harmonic, transverse frequencies. Stability away from Γ wasn't calculated. Intensities are areas, averaged over directions and for a mole of the formula as it's written. A relative one has the largest as 100, and is null where symmetry forbids the line. Brackets give the direction of the field that is absorbed. Only the main shares of the kinetic energy are given.", "The values leave out spin–orbit coupling.", "The remaining notes are on the crystal's structure and ground state.", "Without spin–orbit coupling, a narrow gap in r²SCAN+rVV10 of a compound of Sb, Te, Hg or Tl can be too wide as well as too narrow.", "With spin–orbit coupling a gap in r²SCAN+rVV10 is usually too narrow, so it needn't be nearer the real one than the gap without."], "caution": "Some of these results are doubtful; see the notes after them.", "values": {"infrared_active_lines": 22, "strongest_line_cm-1": 181, "its_intensity_km_per_mol": 588, "total_intensity_km_per_mol": 1374, "highest_polar_longitudinal_frequency_cm-1": 266, "lines": [{"frequency_cm-1": 19, "symmetry": "Ag", "relative_intensity": null, "raman_active": true, "kinetic_energy": "Te 74%, Ga 19%"}, {"frequency_cm-1": 28, "symmetry": "B1g", "relative_intensity": null, "raman_active": true, "kinetic_energy": "Te 76%, Ga 16%"}, {"frequency_cm-1": 34, "symmetry": "Au", "relative_intensity": null, "raman_active": false, "kinetic_energy": "Te 76%"}, {"frequency_cm-1": 40, "symmetry": "B3g", "relative_intensity": null, "raman_active": true, "kinetic_energy": "Te 72%, Ga 18%"}, {"frequency_cm-1": 42, "symmetry": "B1u (∥ c)", "relative_intensity": 0, "raman_active": false, "kinetic_energy": "Te 80%"}, {"frequency_cm-1": 45, "symmetry": "B2g", "relative_intensity": null, "raman_active": true, "kinetic_energy": "Te 76%, Ga 22%"}, {"frequency_cm-1": 48, "symmetry": "Ag", "relative_intensity": null, "raman_active": true, "kinetic_energy": "Te 73%, Ga 18%"}, {"frequency_cm-1": 49, "symmetry": "B3u (∥ a)", "relative_intensity": 0, "raman_active": false, "kinetic_energy": "Te 74%, Ga 21%"}, {"frequency_cm-1": 51, "symmetry": "Au", "relative_intensity": null, "raman_active": false, "kinetic_energy": "Te 74%, Ga 22%"}, {"frequency_cm-1": 52, "symmetry": "B2g", "relative_intensity": null, "raman_active": true, "kinetic_energy": "Te 79%"}, {"frequency_cm-1": 56, "symmetry": "B3g", "relative_intensity": null, "raman_active": true, "kinetic_energy": "Te 79%, Ga 16%"}, {"frequency_cm-1": 63, "symmetry": "B1g", "relative_intensity": null, "raman_active": true, "kinetic_energy": "Te 74%, Ga 19%"}, {"frequency_cm-1": 64, "symmetry": "B2u (∥ b)", "relative_intensity": 0, "raman_active": false, "kinetic_energy": "Te 73%, Ga 22%"}, {"frequency_cm-1": 64, "symmetry": "B3u (∥ a)", "relative_intensity": 0, "raman_active": false, "kinetic_energy": "Te 85%"}, {"frequency_cm-1": 65, "symmetry": "B1u (∥ c)", "relative_intensity": 0, "raman_active": false, "kinetic_energy": "Te 80%"}, {"frequency_cm-1": 71, "symmetry": "Ag", "relative_intensity": null, "raman_active": true, "kinetic_energy": "Te 84%"}, {"frequency_cm-1": 77, "symmetry": "B2g", "relative_intensity": null, "raman_active": true, "kinetic_energy": "Te 79%, Ga 18%"}, {"frequency_cm-1": 88, "symmetry": "B3u (∥ a)", "relative_intensity": 0, "raman_active": false, "kinetic_energy": "Te 88%"}, {"frequency_cm-1": 91, "symmetry": "B1g", "relative_intensity": null, "raman_active": true, "kinetic_energy": "Te 100%"}, {"frequency_cm-1": 91, "symmetry": "B2g", "relative_intensity": null, "raman_active": true, "kinetic_energy": "Te 85%"}, {"frequency_cm-1": 93, "symmetry": "B3g", "relative_intensity": null, "raman_active": true, "kinetic_energy": "Te 99%"}, {"frequency_cm-1": 93, "symmetry": "B2u (∥ b)", "relative_intensity": 0, "raman_active": false, "kinetic_energy": "Te 100%"}, {"frequency_cm-1": 95, "symmetry": "Au", "relative_intensity": null, "raman_active": false, "kinetic_energy": "Te 99%"}, {"frequency_cm-1": 97, "symmetry": "Ag", "relative_intensity": null, "raman_active": true, "kinetic_energy": "Te 91%"}, {"frequency_cm-1": 98, "symmetry": "B1u (∥ c)", "relative_intensity": 0, "raman_active": false, "kinetic_energy": "Te 85%"}, {"frequency_cm-1": 107, "symmetry": "B2g", "relative_intensity": null, "raman_active": true, "kinetic_energy": "Te 98%"}, {"frequency_cm-1": 110, "symmetry": "B1u (∥ c)", "relative_intensity": 1, "raman_active": false, "kinetic_energy": "Te 96%"}, {"frequency_cm-1": 118, "symmetry": "Ag", "relative_intensity": null, "raman_active": true, "kinetic_energy": "Te 81%, Ga 19%"}, {"frequency_cm-1": 121, "symmetry": "B3u (∥ a)", "relative_intensity": 3, "raman_active": false, "kinetic_energy": "Te 91%"}, {"frequency_cm-1": 128, "symmetry": "Ag", "relative_intensity": null, "raman_active": true, "kinetic_energy": "Te 89%"}, {"frequency_cm-1": 136, "symmetry": "B3u (∥ a)", "relative_intensity": 0, "raman_active": false, "kinetic_energy": "Te 98%"}, {"frequency_cm-1": 140, "symmetry": "B1u (∥ c)", "relative_intensity": 0, "raman_active": false, "kinetic_energy": "Te 96%"}, {"frequency_cm-1": 149, "symmetry": "B2g", "relative_intensity": null, "raman_active": true, "kinetic_energy": "Te 98%"}, {"frequency_cm-1": 174, "symmetry": "B1g", "relative_intensity": null, "raman_active": true, "kinetic_energy": "Ga 56%, Te 33%", "motion": "stretches Ga–Te"}, {"frequency_cm-1": 174, "symmetry": "Au", "relative_intensity": null, "raman_active": false, "kinetic_energy": "Ga 62%, Te 34%", "motion": "stretches Ga–Te"}, {"frequency_cm-1": 174, "symmetry": "B2u (∥ b)", "relative_intensity": 9, "raman_active": false, "kinetic_energy": "Ga 63%, Te 35%", "motion": "stretches Ga–Te"}, {"frequency_cm-1": 174, "symmetry": "B2g", "relative_intensity": null, "raman_active": true, "kinetic_energy": "Sc 55%, Ga 27%, Te 18%"}, {"frequency_cm-1": 175, "symmetry": "B3g", "relative_intensity": null, "raman_active": true, "kinetic_energy": "Ga 65%, Te 35%", "motion": "stretches Ga–Te"}, {"frequency_cm-1": 176, "symmetry": "Ag", "relative_intensity": null, "raman_active": true, "kinetic_energy": "Sc 51%, Te 26%, Ga 22%"}, {"frequency_cm-1": 179, "symmetry": "B3g", "relative_intensity": null, "raman_active": true, "kinetic_energy": "Sc 85%"}, {"frequency_cm-1": 179, "symmetry": "B1g", "relative_intensity": null, "raman_active": true, "kinetic_energy": "Sc 75%, Te 17%"}, {"frequency_cm-1": 181, "symmetry": "B2u (∥ b)", "relative_intensity": 100, "raman_active": false, "kinetic_energy": "Sc 84%, Te 15%"}, {"frequency_cm-1": 181, "symmetry": "Au", "relative_intensity": null, "raman_active": false, "kinetic_energy": "Sc 81%, Te 17%"}, {"frequency_cm-1": 182, "symmetry": "B1u (∥ c)", "relative_intensity": 32, "raman_active": false, "kinetic_energy": "Sc 50%, Te 26%, Ga 24%"}, {"frequency_cm-1": 186, "symmetry": "B3u (∥ a)", "relative_intensity": 9, "raman_active": false, "kinetic_energy": "Sc 47%, Ga 39%", "motion": "stretches Ga–Te"}, {"frequency_cm-1": 195, "symmetry": "B3u (∥ a)", "relative_intensity": 33, "raman_active": false, "kinetic_energy": "Ga 46%, Te 33%, Sc 21%", "motion": "stretches Ga–Te"}, {"frequency_cm-1": 196, "symmetry": "B1u (∥ c)", "relative_intensity": 28, "raman_active": false, "kinetic_energy": "Ga 62%, Sc 20%, Te 18%", "motion": "stretches Ga–Te"}, {"frequency_cm-1": 203, "symmetry": "Ag", "relative_intensity": null, "raman_active": true, "kinetic_energy": "Te 44%, Ga 34%, Sc 22%", "motion": "stretches Ga–Te"}, {"frequency_cm-1": 219, "symmetry": "B2g", "relative_intensity": null, "raman_active": true, "kinetic_energy": "Ga 61%, Sc 20%, Te 19%", "motion": "stretches Ga–Te"}, {"frequency_cm-1": 233, "symmetry": "B3u (∥ a)", "relative_intensity": 0, "raman_active": false, "kinetic_energy": "Sc 42%, Ga 38%, Te 20%", "motion": "stretches Ga–Te"}, {"frequency_cm-1": 236, "symmetry": "Ag", "relative_intensity": null, "raman_active": true, "kinetic_energy": "Ga 55%, Sc 23%, Te 22%", "motion": "stretches Ga–Te"}, {"frequency_cm-1": 236, "symmetry": "B2g", "relative_intensity": null, "raman_active": true, "kinetic_energy": "Ga 37%, Sc 35%, Te 27%", "motion": "stretches Ga–Te"}, {"frequency_cm-1": 237, "symmetry": "B1u (∥ c)", "relative_intensity": 5, "raman_active": false, "kinetic_energy": "Ga 41%, Sc 36%, Te 23%", "motion": "stretches Ga–Te"}, {"frequency_cm-1": 243, "symmetry": "Ag", "relative_intensity": null, "raman_active": true, "kinetic_energy": "Sc 64%, Ga 21%, Te 15%"}, {"frequency_cm-1": 249, "symmetry": "B2g", "relative_intensity": null, "raman_active": true, "kinetic_energy": "Sc 62%, Ga 19%, Te 19%"}, {"frequency_cm-1": 258, "symmetry": "B1u (∥ c)", "relative_intensity": 1, "raman_active": false, "kinetic_energy": "Sc 61%, Te 20%, Ga 19%"}, {"frequency_cm-1": 259, "symmetry": "B3u (∥ a)", "relative_intensity": 12, "raman_active": false, "kinetic_energy": "Sc 59%, Ga 20%, Te 20%"}]}, "structure": {"cell": {"a": 11.172, "b": 4.126, "c": 13.683}, "sites": [["Sc", "4c", 0.1053, 0.25, 0.1196], ["Ga", "4c", 0.2724, 0.25, 0.7938], ["Te", "4c", 0.0811, 0.25, 0.9031], ["Te", "4c", 0.0866, 0.25, 0.3337], ["Te", "4c", 0.2138, 0.25, 0.6093]], "relaxed_in": "r²SCAN+rVV10", "starting_structure": "a guess, made by putting other elements into another crystal's structure, and relaxing or resizing it with learned potentials"}, "ground_state": {"method": "r²SCAN+rVV10", "program": "dft", "energy_above_hull_meV_per_atom": 0, "magnetic_order": "none"}, "notes_on_the_results": {"notes": ["The Born charges, as means over directions and each element's atoms, are 3.36 for Sc, 2.28 for Ga and −1.88 for Te. A line's dipole needn't follow from the mean Born charges, since their principal values run from 1.59 to 4.45 for Sc, from 0.93 to 3.38 for Ga and from −2.69 to −0.38 for Te.", "The lowest vibration at Γ, at 19 cm⁻¹, is too near zero to tell whether the crystal would distort.", "The remaining notes are on the crystal's structure and ground state.", "The ground state's band edges weren't searched for again with spin–orbit coupling, so its gap with that may be too wide."]}, "run_times": {"this_property": ["r²SCAN+rVV10 finite-difference Γ-point phonons with their ground state (20 atoms, 40 k-points): 5.1 min on 16 vCPUs (Intel Xeon).", "r²SCAN DFPT permittivity and Born charges with their ground state (20 atoms, 40 k-points, 260-point k-mesh for the density and further k-points of its own for the field's response): 20 min on 16 vCPUs (Intel Xeon).", "Together these used 6.8 vCPU-hours."]}}